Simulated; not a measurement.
{"formula": "Rb4PtSi2O7", "space_group": "P-1", "property": "effective masses", "method": {"name": "r²SCAN without spin–orbit coupling or phonons, as the bare bands' conductivity masses, averaged over each edge's carriers at 300 K", "program": "The DFT code and BoltzTraP2 26.3.1"}, "notes": ["A carrier's mass is the harmonic mean over directions.", "The distance to the next band is the least at one k-point, among the states within 0.1 eV of the edge.", "Spin–orbit coupling on its heavy atoms can change the masses markedly.", "Values are capped at 50 mₑ. A heavier mass is only rough, and the interpolation's noise can make it far too light.", "Coordinates of k are in the reciprocal axes of the conventional cell.", "The remaining notes are on the crystal's structure and ground state.", "In our tests on compounds of Rh, Ir, Pd, Pt or Au with oxygen or a halogen, the gap in r²SCAN was typically 30 to 50% narrower than HSE06's, which may itself be too wide.", "With spin–orbit coupling a gap in r²SCAN is usually too narrow, so it needn't be nearer the real one than the gap without."], "caution": "Some of these results are doubtful; see the notes after them.", "structure": {"cell": {"a": 6.221, "b": 7.244, "c": 7.199, "alpha": 114.65, "beta": 98.5, "gamma": 107.97}, "sites": [["Rb", "2i", 0.1741, 0.4134, 0.785], ["Rb", "2i", 0.4416, 0.9581, 0.727], ["Pt", "1a", 0, 0, 0], ["Si", "2i", 0.2904, 0.4296, 0.283], ["O", "1h", 0.5, 0.5, 0.5], ["O", "2i", 0.0294, 0.272, 0.2761], ["O", "2i", 0.3054, 0.6471, 0.2712], ["O", "2i", 0.3278, 0.2435, 0.0732]], "relaxed_in": "r²SCAN", "starting_structure": "a guess, made by putting other elements into another crystal's structure, and relaxing or resizing it with learned potentials"}, "values": {"electron_mass_mₑ": 2.9, "electron_masses_by_direction_mₑ": {"at 9° from [011]": 1.2, "at 10° from the normal to the bc plane": 6.0, "at 5° from [01−1]": "over 50"}, "electron_density_of_states_mass_mₑ": 5.1, "effective_density_of_conduction_states_at_300_K_per_cm3": 2.9e+20, "conduction_bottom_at": "zone-boundary point k = (0, 0.5, −0.5)", "distance_to_the_next_conduction_band_eV": 0.25, "hole_mass_mₑ": 12, "hole_masses_by_direction_mₑ": {"at 2° from [111]": 4.5, "at 4° from [01−1]": "over 50", "at 14° from [1−1−1]": "over 50"}, "hole_density_of_states_mass_mₑ": 13, "effective_density_of_valence_states_at_300_K_per_cm3": 1.2e+21, "valence_top_at": "zone-boundary point k = (0, 0.5, 0)", "distance_to_the_next_valence_band_eV": 0.13}, "ground_state": {"method": "r²SCAN", "program": "dft", "energy_above_hull_meV_per_atom": 2, "magnetic_order": "none"}, "notes_on_the_results": {"notes": ["Electrons, whose edge lies at the zone-boundary point k = (0, 0.5, −0.5): 1.17 mₑ at 9° from [011], 5.96 at 10° from the normal to the bc plane and 98 at 5° from [01−1], with a harmonic mean of 2.90. Their density-of-states mass, with all bands and valleys, is 5.12 mₑ. At the edge's own wavevector, the next band lies 0.81 eV higher. Among the states within 0.1 eV of the edge, that vertical distance falls to about 0.25 eV.", "Holes, whose edge lies at the zone-boundary point k = (0, 0.5, 0): 4.50 mₑ at 2° from [111], 51 at 4° from [01−1] and 160 at 14° from [1−1−1], with a harmonic mean of 12.1. Their density-of-states mass, with all bands and valleys, is 13.3 mₑ. At the edge's own wavevector, the next band lies 0.20 eV lower. Among the states within 0.1 eV of the edge, that vertical distance falls to about 0.13 eV.", "HSE06 puts the conduction bottom at Γ, so the electrons' masses may differ from these."], "on_the_method": {"known_error": "We have no test on bands as narrow as its holes', whose masses depend strongly on the functional, and whose real carriers often hop as small polarons."}}, "run_times": {"this_property": ["r²SCAN single point with band energies, 5 runs (14 atoms, 45 k-points): from 8 s (bands at 294 k-points) to 22 s (bands at 144 k-points) on 16 vCPUs, summing to 61 s.", "BoltzTraP2, band interpolation and Boltzmann transport (14 atoms, 4 bands, 508 irreducible k-points): 6 s on 4 vCPUs (Intel Xeon).", "Together these used 17 vCPU-minutes."]}}